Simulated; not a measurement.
{"series": "Diffusion of Nb along interfaces of Cu (fcc)", "what_changes": "the liner or cap", "about": "These values are gathered from the members' own records, and the series may have further members that aren't given here. A pair of members is compared in the methods that have both. The methods disagree on it if two put it in opposite orders, each by more than any stated margin, and it's otherwise too close to tell if one is within that margin. Signs are counted likewise. A percentage is null where the mean size is within the margin. Agreement between methods doesn't show that they're right.", "quantities": [{"quantity": "activation energy in the easiest direction, in eV"}, {"quantity": "segregation energy of the lowest state, in eV (negative where it's bound)", "methods_and_checks": ["r²SCAN forms and saddles in the DFT code, from a learned potential's search, with the other methods as single points on those structures, scaled to their own lattices. They're at 0 K, with one defect in a small periodic cell. Each activation energy counts from the lowest state in its own cell, so an interface that binds the mover can have a higher one than the crystal and still carry more. H, B, C, N and O were made to travel only as interstitials. Guests weren't tried inside the liner or cap. This sort missed its lab check, of activation energies along wires' interfaces. Differences between liners or caps were off by 0.39 eV, or 128% of their measured size. Real liners and caps are often amorphous, and ours are crystals."], "members": [{"member": "coincidence interface of Cu(111) with N-terminated TiN(111)", "note": "For Nb on a site, at the interface: in its lowest form the two sides have sheared by 0.5 Å, which one defect couldn't do to a wide interface, so its energy depends on the cell's coverage. For Nb in place of Cu, with one Cu vacancy, at the interface: in its lowest form the two sides have sheared by 0.4 Å, which one defect couldn't do to a wide interface, so its energy depends on the cell's coverage. For Nb in place of Cu, with one Cu vacancy, at the interface: its highest hop along [-101] moves 15 atoms at once, by 15.8 Å in all, in a cell only 8.8 Å wide, so its barrier may depend on that width. For Nb as an interstitial, or on a site beside an interstitial Cu atom, at the interface: in this narrow cell it can travel through its periodic image, by a closed row of displaced atoms or by leaving a part of itself behind, which is no lone defect's route. Such forms, and the hops whose proposed paths do so, were set aside. For Nb as an interstitial, or on a site beside an interstitial Cu atom, at the interface: in its lowest form the two sides have sheared by 0.5 Å, which one defect couldn't do to a wide interface, so its energy depends on the cell's coverage.", "r²SCAN": -2.42, "PBEsol": -2.58, "RPBE": -2.71}, {"member": "coincidence interface of Cu(111) with N-terminated WC-type TaN(0001)", "note": "For Nb on a site, at the interface: in its lowest form the two sides have sheared by 0.4 Å, which one defect couldn't do to a wide interface, so its energy depends on the cell's coverage. For Nb in place of Cu, with one Cu vacancy, at the interface: in this narrow cell it can travel through its periodic image, by a closed row of displaced atoms or by leaving a part of itself behind, which is no lone defect's route. Such forms, and the hops whose proposed paths do so, were set aside. ", "r²SCAN": -2.95, "PBEsol": -2.91, "RPBE": -3.07}, {"member": "coincidence interface of Cu(111) with Si-terminated 3C-SiC(111)", "r²SCAN": -1.22, "PBEsol": -1.18, "RPBE": -1.15}, {"member": "coincidence interface of Cu(111) with Ta-terminated WC-type TaN(0001)", "r²SCAN": -0.77, "PBEsol": -0.66, "RPBE": -0.8}, {"member": "coincidence interface of Cu(111) with Ti-terminated TiN(111)", "note": "For Nb as an interstitial, or on a site beside an interstitial Cu atom, at the interface: in this narrow cell its displaced atoms can form a row that closes on its own image, which is no lone defect. Such forms were set aside, with the hops whose proposed paths pass them, though one such form lies 2.35 eV lower in r²SCAN, at the relaxations' settings. ", "r²SCAN": -0.63, "PBEsol": -0.54, "RPBE": -0.61}, {"member": "coincidence interface of Cu(111) with bcc Ta(110)", "note": "For Nb in place of Cu, with one Cu vacancy, at the interface: in this narrow cell it can travel through its periodic image, by a closed row of displaced atoms or by leaving a part of itself behind, which is no lone defect's route. Such forms, and the hops whose proposed paths do so, were set aside. ", "r²SCAN": -0.82, "PBEsol": -0.77, "RPBE": -0.82}, {"member": "coincidence interface of Cu(111) with β-Si3N4(0001)", "note": "For Nb in place of Cu, with one Cu vacancy, at the interface: in this narrow cell it can travel through its periodic image, by a closed row of displaced atoms or by leaving a part of itself behind, which is no lone defect's route. Such forms, and the hops whose proposed paths do so, were set aside. In RPBE, no value that counts from the lowest state at the interface is given. Another form or spin state lies over 0.05 eV below r²SCAN's lowest there, in that method.", "r²SCAN": -0.74, "PBEsol": -0.68}], "agreement": {"margin": 0.05, "all methods": {"on_each_member's_sign": {"agree": 7, "disagree": 0}, "on_each_pair's_order": {"agree": 19, "disagree": 0, "too_close_to_tell": 2}}, "PBEsol against r²SCAN": {"on_each_member's_sign": {"agree": 7, "disagree": 0}, "on_each_pair's_order": {"agree": 19, "disagree": 0, "too_close_to_tell": 2}, "mean_difference": 0.0329, "mean_absolute_difference_as_percent_of_the_mean_size": 5.8, "mean_absolute_difference_in_changes_between_members_as_percent_of_their_mean_size": 8.6}, "RPBE against r²SCAN": {"on_each_member's_sign": {"agree": 6, "disagree": 0}, "on_each_pair's_order": {"agree": 14, "disagree": 0, "too_close_to_tell": 1}, "mean_difference": -0.0583, "mean_absolute_difference_as_percent_of_the_mean_size": 6.0, "mean_absolute_difference_in_changes_between_members_as_percent_of_their_mean_size": 13.3}}}, {"quantity": "activation energy in the easiest direction less the perfect crystal's, in eV"}, {"quantity": "activation energy of that mover's dilute flux in the easiest direction less the perfect crystal's, in eV (with the segregation energy counted)"}]}